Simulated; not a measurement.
{"reaction": "Mo(CO)5 + H2O → MoH(OH)(CO)5", "what": "Oxidative addition in the gas: the metal inserts into the O–H bond of H2O.", "about": "One reaction of two uncharged molecules in the gas. The first is a precursor for atomic layer or chemical vapour deposition, a fragment of one or the product of its earlier exchanges, and the other a co-reactant, etchant, by-product or radical that it may meet. Such reactions run where doses overlap, and are only analogues of those on a surface. The reaction was listed by rule, so the same pair may react faster in another way, and its molecules may never have been made. Each is taken as a monomer, though some, such as BH3 and many of Al's, dimerise. Formulas show which atoms are joined, and no multiple bonds.", "method": {"program": "PySCF 2.15.1, in Gaussian basis sets with density fitting. Elements beyond Kr have scalar-relativistic core potentials, and lighter ones no relativity.", "search": "The learned potential OrbMol-v2 searched each molecule's shapes, conformers and spins. It sought the path from random guesses with the bonds half made, and by drawing the free molecules together, and followed each saddle down on both sides. Isomers of one complex are taken to interconvert freely.", "structures": "The lowest few forms of each molecule and the lowest path's saddles were relaxed in ωB97X-D3(BJ), in def2-TZVP with def2-SVP on C and H. So were that path's intermediates, and the reactants' complex and the deepest one where the potential binds them by over 34 kJ/mol, in one whole spin. That functional also gave the harmonic vibrations (by finite differences), the dipoles, the Mayer bond orders and the Hirshfeld charges, whose free atoms are spherical, spin-restricted Hartree–Fock ones.", "energies": "Single points on those structures in def2-TZVPD, with no counterpoise correction. ωB97M-V is the main method, and each molecule has the spin that is lowest in it. Open shells are unrestricted, and so is a singlet saddle, pair's complex or molecule with a partly filled d shell, where ωB97X-D3(BJ) finds that lower. Those states were tested for stability only in that functional, from which the others start. The d⁰ molecules of Cr, Ru and Os were tested too, unless a doubt says otherwise, but are taken as open shells only where all four functionals prefer that by 8 kJ/mol or more, since exact exchange favours it. Other singlet molecules are restricted and untested. r²SCAN has no exact exchange, and usually puts barriers too low. Spin–orbit coupling is left out, but for the levels of free O, OH and halogen atoms, which are from separate first-order PBE0 runs in our DFT code.", "CCSD(T)": "On restricted Hartree–Fock orbitals with a frozen core, in def2-TZVPP, plus MP2's change on going to def2-QZVPP. It isn't extrapolated to a complete basis. Transition metals' outer s and p shells, and the d shells of Ga to Br and In to I, are correlated in these valence bases with no counterpoise correction, which overbinds their saddles and complexes (by up to 26 kJ/mol, or 39%, in a few tests in MP2).", "thermal_terms": "Ideal gases at 1 bar, of rigid rotors with unscaled harmonic vibrations, each in one conformer. The entropy of modes under about 100 cm⁻¹ is damped by Grimme's formula. All the methods share these terms.", "rates": "Transition-state theory from the free reactants over each saddle, with Eckart's tunnelling. That is in series with their meeting, as hard spheres 5 Å across, and with the products' parting, by detailed balance with such a meeting (or for a single product, with its falling apart at kT/h). They're forward rates, in the limit of high pressure, with any complex in a steady state. An error of 10 kJ/mol changes one eightfold at 300 °C. The shared entropies' error can be tenfold too, and isn't in the spread."}, "known_errors": ["Against measurements on small molecules, ωB97M-V missed three of our five marks. Its reaction enthalpies are off by 7 kJ/mol on average (8%) in 27 cases with no transition metal, which passed, and by 20 (24%) in 14 with one, which missed. Its 16 rates of abstraction are off threefold on average, which passed. Its 12 other rates are off twentyfold, and their changes between like cases by 106%, which missed. The worst are its only two of transition metals: Ti(NMe2)4 with NH3 is ten million times too slow, for no known reason, and Fe(CO)4 with H2, which changes spin, 20,000 times too fast. Its 20 activation energies are off by 7 kJ/mol (42%), which missed. In that order CCSD(T), which lacks that Ti case, is off by 6%, 16%, elevenfold, eightfold and 21%. Four more cases have no calculated rate. Nearly all the rates are of silanes and germanes, and none is of Mo, W, Ru, Rh or Ir, nor of an exchange between centres, a silylation, an addition to an oxo or a transfer of O.", "In 47 random cases with a rate, most of them small, a separate search from other random starts gave one over ten times higher in 1 (2%), by 300,000 times, and over ten times lower in 2.", "DFT refines only the potential's lowest saddle for a stage, unless that fails. "], "molecules": {"Mo(CO)5": {"spin": "singlet", "charges_e": ["Mo +0.27"], "dipole_D": 2.78, "symmetry_number": 4}, "H2O": {"spin": "singlet", "reacting_bonds": ["O–H 0.96 Å, order 1.00"], "dipole_D": 2.05, "symmetry_number": 2}, "MoH(OH)(CO)5": {"spin": "singlet", "reacting_bonds": ["Mo–O 2.06 Å, order 0.94", "Mo–H 1.72 Å, order 0.69"], "charges_e": ["Mo +0.31"], "dipole_D": 1.02, "symmetry_number": 1}}, "the_parted_bond_in_the_product": "O–H 3.64 Å, order 0.02", "reaction_enthalpy_at_298_K_kJ_mol": {"ωB97M-V": 15.7, "PW6B95-D3(BJ)": 38.3, "PBE0-D3(BJ)": 39.7, "r²SCAN-D4": 28.1, "CCSD(T)": 19.3, "range": "24.0 kJ/mol, 85% of their mean size", "signs": "agree"}, "of_which_zero_point_kJ_mol": -1.8, "reaction_entropy_at_298_K_J_mol_K": -129.4, "ωB97M-V_reaction_free_energy_at_1_bar_kJ_mol": {"100 °C": 64.1, "200 °C": 77.0, "300 °C": 89.7, "400 °C": 102.1}, "paths": [{"whole_spin": "singlet", "tries": 280, "path": "The lowest found. A lower one may exist.", "stages": [{"saddle_between": "the reactants' complex and the product, by descents in DFT", "imaginary_mode_cm-1": "1105i", "enthalpy_over_the_free_reactants_at_298_K_kJ_mol": {"ωB97M-V": 101.7, "PW6B95-D3(BJ)": 113.1, "PBE0-D3(BJ)": 110.8, "r²SCAN-D4": 94.2, "CCSD(T)": 98.5, "range": "18.9 kJ/mol, 18% of their mean size", "signs": "agree"}, "of_which_zero_point_kJ_mol": -5.9, "entropy_at_298_K_J_mol_K": -131.4, "parting": ["O–H 1.62 Å, order 0.21"], "forming": ["Mo–O 2.17 Å, order 0.65", "Mo–H 1.70 Å, order 0.53"], "other_bonds_between_the_two": ["C–H 1.69 Å, order 0.20"], "charge_on_the_first_reactants_atoms_e": 0.21, "structure_Å": "Mo 0.00 0.00 0.00; C -1.70 -0.95 -0.62; O -2.66 -1.48 -0.93; C 0.56 -1.62 1.12; O 0.85 -2.52 1.76; C -0.49 1.74 -1.03; O -0.77 2.70 -1.57; C 1.03 -0.79 -1.76; O 1.58 -1.18 -2.66; C -1.13 0.61 1.50; O -1.79 0.96 2.37; O 1.87 1.04 0.41; H 0.49 1.01 1.28; H 2.45 0.53 0.98"}], "lowest_complexes_found": [{"what": "the reactants' complex", "enthalpy_over_the_free_reactants_at_298_K_kJ_mol": {"ωB97M-V": -74.7, "PW6B95-D3(BJ)": -72.8, "PBE0-D3(BJ)": -74.7, "r²SCAN-D4": -80.5, "range": "7.7 kJ/mol, 10% of their mean size", "signs": "agree"}, "entropy_at_298_K_J_mol_K": -123.4, "parting": ["O–H 0.97 Å, order 0.97"], "forming": ["Mo–O 2.36 Å, order 0.25", "Mo–H 2.88 Å, order 0.00"], "charge_on_the_first_reactants_atoms_e": -0.19}]}], "rates": {"°C": [100, 200, 300, 400], "log10_rate_constant_cm3_per_molecule_and_s": {"ωB97M-V": [-27.1, -24.1, -22.1, -20.6], "PW6B95-D3(BJ)": [-28.7, -25.4, -23.1, -21.5], "PBE0-D3(BJ)": [-28.4, -25.1, -22.9, -21.3], "r²SCAN-D4": [-26.1, -23.3, -21.4, -20.0], "CCSD(T)": [-26.7, -23.8, -21.8, -20.3], "range": [2.6, 2.1, 1.7, 1.5]}, "ωB97M-V_log10_chance_per_collision": [-17.9, -14.9, -12.9, -11.4], "ωB97M-V_limited_at_300_°C_by": "a saddle", "ωB97M-V_tunnelling_factor_at_the_highest_saddle": [2.4, 1.7, 1.4, 1.3]}, "doubts": ["A single product has to lose its energy in collisions, so at a reactor's low pressure the rate can be far lower, or the product may fall apart in another way.", "Some of these results are doubtful; see the notes after them."], "notes_on_the_results": {"doubts": ["The product's values are for its lowest isomer, whose new ligands are 148° apart. The path may end in a higher isomer that has them side by side, and no way between the two was sought."]}, "run_times": ["search over shapes, conformers and spins, with the learned potential OrbMol-v2, 3 runs (3 to 14 atoms): 13 to 82 s each on 4 vCPUs (AMD EPYC, Intel Xeon).", "ωB97X-D3(BJ) relaxations and vibrations, and single points in four functionals, in PySCF (11 atoms): 1,636 s on 8 vCPUs (AMD EPYC).", "ωB97X-D3(BJ) relaxations and vibrations, and single points in four functionals, in PySCF (3 atoms): 18 s on 4 vCPUs (AMD EPYC).", "ωB97X-D3(BJ) relaxations and vibrations, and single points in four functionals, in PySCF, 2 runs (14 atoms): 1,510 to 1,845 s each on 16 vCPUs (AMD EPYC).", "search for a reaction's path, with the learned potential OrbMol-v2, 3 runs (14 atoms): 269 to 394 s each on 16 vCPUs (AMD EPYC, Intel Xeon).", "ωB97X-D3(BJ) saddle search and vibrations, and single points in four functionals, in PySCF (14 atoms): 1,640 s on 16 vCPUs (AMD EPYC).", "ωB97X-D3(BJ) relaxation of a complex, its vibrations, and single points in four functionals, in PySCF (14 atoms): 1,860 s on 16 vCPUs (AMD EPYC).", "CCSD(T) in a triple-zeta basis, and MP2 in that and a quadruple-zeta one, in PySCF, 3 runs (11 to 14 atoms): 2,305 to 5,361 s each on 32 vCPUs (AMD EPYC, Intel Xeon).", "CCSD(T) in a triple-zeta basis, and MP2 in that and a quadruple-zeta one, in PySCF (3 atoms): 5 s on 4 vCPUs (AMD EPYC)."]}